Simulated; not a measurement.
{"property": "local vibrational modes of a defect", "host": "wurtzite GaN", "formula": "GaN", "defect": "P on a site of N paired with S on a site of N", "symbol": "P_N–S_N", "charge": "+1", "space_group_of_the_host": "P6_3mc", "series": ["Local modes of P on a site of N paired with another defect, in wurtzite GaN", "Local modes of P_N–S_N in wurtzite GaN, by charge", "Local modes of P_N–S_N(+1) across hosts"], "method": "Every value is calculated by DFT, and not measured, in the plane-wave PAW program VASP 6.6.1, and is in the meta-GGA r²SCAN unless it's under another method's name. The cell has 72 sites, on the lattice of r²SCAN in our DFT code, with one mean-value k-point, a cutoff of 500 eV and the PAW files Ga_d_GW, N_GW_new, P_GW and S_GW. Its charge has a uniform background, and its forces no correction for that. Each run began with a rough one in PBEsol, from neutral atoms, whose mismatch in charge can set off a BRMIX warning there. The form and spin that it starts from were the lowest at this charge in HSE06, in a search of many sites, shapes and spins in our DFT code, on an earlier build, in which this charge is stable for some Fermi levels. That leaves out states whose carrier spreads into the host's bands. Such a search misses a lower form in about 4% of cases. r²SCAN relaxed that start, and moved the light atom (P#1) by ±0.02 Å along three axes. The other force constants began as the perfect supercell's in r²SCAN, with guessed springs for new bonds. Those that a local mode needs were then calculated, by further moves along it, until at least 95% of it lay along calculated moves. That analysis is by our own code. To compare methods, the screened hybrid HSE06 and the GGAs PBEsol and RPBE were each set to relax the defect in that cell, and to move it there along the highest of those modes, up to three (only the highest of a degenerate set), allowing for a small change in their shape. All keep that one lattice. Each method's own would change its values. There is no dispersion term, spin–orbit coupling, temperature or zero-point expansion of the lattice.", "lab_check": "For modes of heavier atoms, r²SCAN passed a check against 45 measured lines in semiconductors, with none in an oxide. It found no mode for one. Its harmonic values of the rest were 2.0% off on average and 9% at worst, and its changes between defects in one host were 8% off, with the right sign in 269 of the 270 that were over 3%. HSE06 was about 2% off, and PBEsol and RPBE 3 to 4% too low. Over both H and heavier atoms, 45 isotope shifts were 4.6% off. Most of the measured lines were read in abstracts, reviews and tables, and no mode in a gap of the host's bands was among them.", "known_error": "In 95 defects in oxides, nitrides and other crystals with wide gaps, a cell of about twice this size changed local modes by 0.5% on average and 2.6% at most, but for one that relaxed otherwise. A 2×2×2 k-mesh changed those of about 120 defects by 0.2% on average and 3% at most. Harder PAW files at 950 eV changed 115 defects' modes by 0.5% on average and 7% at most. Moving every atom changed three defects' by at most 0.2%. A mode near a band's edge can count as local in one cell and not in another, and one can be missed if it's weakly localised, above all in a gap, or if it lies mostly on a displaced neighbour. Under 1,000 cm⁻¹ HSE06's values, which come from its forces, are now and then rough. ", "definitions": "A local mode here lies outside the perfect crystal's phonon bands (over 1% above their top, or in a gap and 2.5% clear of them), and has at least 30% of its kinetic energy on the light atoms and their neighbours. The defect's other atoms may have modes of their own, which are given apart, and only where they were calculated and lie over 2% above the bands. The point group is that of the atoms within about 3 Å of the defect, to 0.05 Å. Modes that it makes degenerate are given as one, at their mean, since the cell's shape and its k-points can split them, and can lower the point group too. Wavenumbers are harmonic unless they're called anharmonic, and are for each element's commonest isotope. Whether a mode shows in infrared absorption or Raman scattering isn't calculated. A light atom's force constants and own wavenumbers are with every other atom held, along its three principal axes, and aren't lines of a spectrum. Its quartiles are those of the wavenumbers among which its kinetic energy along that axis is shared once all atoms move. Inside the host's bands these are rough, since they rest mostly on the perfect crystal's force constants, and are no sharp lines. A small v is a vacancy.", "structure_in_r²SCAN": {"shape": "One P lies on a 4-fold site of N, with 4 Ga at 2.18 to 2.21 Å. One S lies on a 4-fold site of N, with 4 Ga at 2.23 to 2.27 Å. Those two atoms are 3.29 Å apart.", "point_group": "C1", "atoms_Å": {"P#1": "0.000 0.000 0.000", "Ga#2": "-1.589 1.202 0.877", "Ga#3": "1.770 1.053 0.762", "Ga#4": "-0.061 -2.057 0.773", "Ga#5": "-0.049 0.028 -2.207", "S#6": "-3.286 0.029 0.003"}, "largest_force_left_eV/Å": 0.003}, "electrons_in_r²SCAN": {"net_spin_μB": 0, "least_gap_within_one_spin_at_the_k_point_eV": 3.46, "energies_of_other_net_spins_above_it_unrelaxed_eV": {"2 μB": 3.47}}, "top_of_the_host's_phonon_bands_in_r²SCAN": "742 cm⁻¹, from the force constants of a perfect cell of 156 sites. Those lack the long-range field of the longest longitudinal optical waves, which may lie higher, or in a gap. Without that field a gap among the optical bands can also close, and a mode in it then isn't listed.", "local_modes": [{"r²SCAN_wavenumber_cm⁻¹": 498, "degeneracy": 1, "lies": "in the gap between the host's phonon bands, from 342 to 538 cm⁻¹", "shares_of_its_kinetic_energy": {"P#1": 0.74, "Ga#2": 0.12, "Ga#5": 0.04, "Ga#4": 0.03, "Ga#3": 0.02}, "moves_for_a_longest_of_1": {"P#1": "0.22 -0.75 -0.63", "Ga#2": "-0.18 0.15 0.12", "Ga#3": "0.08 0.07 0.06", "Ga#4": "0.00 0.13 -0.02", "Ga#5": "0.00 0.02 0.16"}, "changes_of_bonds_with_those_moves": {"P#1–Ga#2": 1.09, "P#1–Ga#3": 0.51, "P#1–Ga#4": -0.6, "P#1–Ga#5": -0.77}, "direction_of_P#1's_move": "51° from the c axis", "by_method_cm⁻¹": {"r²SCAN": 498, "HSE06": 498, "PBEsol": 484, "RPBE": 492}, "methods'_range_as_%_of_their_mean": 2.8}, {"r²SCAN_wavenumber_cm⁻¹": 483, "degeneracy": 1, "lies": "in the gap between the host's phonon bands, from 342 to 538 cm⁻¹", "shares_of_its_kinetic_energy": {"P#1": 0.74, "Ga#4": 0.13, "Ga#5": 0.08}, "moves_for_a_longest_of_1": {"P#1": "0.08 0.66 -0.75", "Ga#4": "-0.01 -0.25 0.12", "Ga#5": "0.00 -0.02 0.22"}, "changes_of_bonds_with_those_moves": {"P#1–Ga#3": -0.15, "P#1–Ga#4": 1.16, "P#1–Ga#5": -0.98}, "direction_of_P#1's_move": "42° from the c axis", "by_method_cm⁻¹": {"r²SCAN": 483, "HSE06": 482, "PBEsol": 470, "RPBE": 478}, "methods'_range_as_%_of_their_mean": 2.8}, {"r²SCAN_wavenumber_cm⁻¹": 475, "degeneracy": 1, "lies": "in the gap between the host's phonon bands, from 342 to 538 cm⁻¹", "motion": "It mainly stretches Ga#3–P#1.", "shares_of_its_kinetic_energy": {"P#1": 0.7, "Ga#3": 0.15, "Ga#2": 0.06, "S#6": 0.05}, "moves_for_a_longest_of_1": {"P#1": "-0.97 -0.12 -0.21", "Ga#2": "0.11 -0.13 -0.09", "Ga#3": "0.25 0.14 0.11", "Ga#5": "0.02 0.00 0.07", "S#6": "0.26 -0.02 -0.01"}, "changes_of_bonds_with_those_moves": {"P#1–Ga#2": -0.75, "P#1–Ga#3": 1.22, "P#1–Ga#5": -0.3}, "direction_of_P#1's_move": "78° from the c axis", "by_method_cm⁻¹": {"r²SCAN": 475, "HSE06": 473, "PBEsol": 460, "RPBE": 467}, "methods'_range_as_%_of_their_mean": 3.2}], "light_atoms_in_r²SCAN": [{"atom": "P#1", "neighbours_Å": {"Ga#2": 2.177, "Ga#3": 2.196, "Ga#4": 2.198, "Ga#5": 2.208}, "principal_axes": [{"axis": "-0.17 0.62 0.76", "force_constant_eV/Å²": 24.0, "own_wavenumber_cm⁻¹": 459, "quartiles_cm⁻¹": [500, 500, 500]}, {"axis": "0.00 0.78 -0.63", "force_constant_eV/Å²": 22.5, "own_wavenumber_cm⁻¹": 445, "quartiles_cm⁻¹": [480, 480, 480]}, {"axis": "0.99 0.11 0.13", "force_constant_eV/Å²": 20.5, "own_wavenumber_cm⁻¹": 425, "quartiles_cm⁻¹": [400, 470, 470]}]}], "bonds_by_method_Å": {"mean from P#1 to Ga#2, Ga#3, Ga#4 and Ga#5": {"r²SCAN": 2.195, "HSE06": 2.199, "PBEsol": 2.198, "RPBE": 2.196}}, "host_crystal": {"primitive_cell_Å": ["3.1839 0.0000 0.0000", "-1.5920 2.7574 0.0000", "0.0000 0.0000 5.1846"], "supercell_matrices": {"72 sites": [[-2, 1, 1], [2, -1, 1], [3, 3, 1]]}}, "run_times": ["r²SCAN relaxation, force constants and local modes, in VASP, in the small cell (72 atoms): 2,235 s on 16 vCPUs (AMD EPYC).", "HSE06 relaxation and displacements, in VASP, in the small cell (72 atoms): 2,466 s on 32 vCPUs (AMD EPYC).", "PBEsol relaxation and displacements, in VASP, in the small cell (72 atoms): 281 s on 16 vCPUs (Intel Xeon).", "RPBE relaxation and displacements, in VASP, in the small cell (72 atoms): 508 s on 16 vCPUs (Intel Xeon).", "r²SCAN single point at another spin, in VASP, in the small cell (72 atoms): 251 s on 16 vCPUs (Intel Xeon)."]}